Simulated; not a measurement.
{"property": "how strain changes a point defect's energies", "host": "zinc-blende GaP", "formula": "GaP", "defect": "Mg on a site of Ga paired with O on a site of P", "symbol": "Mg_Ga–O_P", "method": "Plane-wave PAW DFT, in a supercell of 256 sites with one k-point away from Γ, Gaussian smearing of 0.01 eV and no symmetry, at 0 K and without vibrations, dispersion or spin–orbit coupling. Each charge starts from its own lowest site, structure and spin, which a search of many sites, rebonded shapes and random moves had found in r²SCAN and HSE06, without strain and with an older build. HSE06 relaxed the atoms to 0.005 eV/Å without strain, and to 0.01 at each strain of the series. DD-r²SCAN and r²SCAN each moved the atoms again, without strain. Each method has its own lattice and elastic constants, and its cutoff's middle is 510 eV in HSE06, 570 eV in DD-r²SCAN and 570 eV in r²SCAN. DD-r²SCAN is a dielectric-dependent global hybrid on r²SCAN, whose 10.7% of exact exchange is the inverse of r²SCAN's optical permittivity. G₀W₀ gives only the slope of the host's gap, on r²SCAN's orbitals and lattice and among 6×6×6 k-points. Each relaxed cell was searched for lower electronic states, with an open shell's net spin held. A strained one starts from the unstrained structure and magnetic order, so another form may come lower under strain. Dipoles come from the stress less the perfect supercell's, averaged over the defect's own symmetry. Charged formation energies have Kumagai and Oba's correction, with r²SCAN's static permittivity and its slope in the strain. Their dipoles take the band edge's own slope, in place of the program's estimated offset.", "known_error": "Against measurements, and as a share of their mean size, HSE06 missed the volumes of 12 dopants in Si, Ge, GaAs and diamond by 20% on average, the pressure shifts of 16 levels in Si, Ge, GaAs and InP by 19%, and the traceless dipoles of 6 defects in Si and diamond by 26%, with every clear sign right. Most of those levels' shifts are largely the band's own. No other host was checked, and so no oxide or nitride.", "definitions": "Strain and stress are positive in tension. The conventional cell's a lies along x and its b in the plane of x and y, and tensors are listed as xx, yy, zz, yz, xz and xy. The elastic dipole is minus the formation energy's slope in the strain, with the atoms' chemical potentials fixed. The relaxation volume is that energy's slope in the pressure, where 1 Å³ is 6.24 meV/GPa. It's the crystal's change of volume at a fixed number of sites. An atom's listed neighbours are only its nearest, and may leave out bonds that are over about a tenth longer. A charged defect's values depend on where its electrons go, and have the Fermi level tied to the valence band's top unless they name the conduction band. Where a strain splits either edge, dipoles and slopes take its mean, while the series takes the highest valence state and the lowest conduction one. Under biaxial strain the crystal is a film on the named plane with a free face, and under uniaxial stress a bar along the named direction with free sides, both by linear elasticity. Slopes are for the printed orientation under each equivalent plane or direction. The series takes at each sign the one that lowers the energy most, as if the defect could turn. Each charge is oriented and turned by itself, so the difference of two charges' printed slopes needn't be a level's.", "notes": [], "host_crystal": {"space_group": "F-43m", "a_b_c_Å": {"HSE06": [5.465, 5.465, 5.465], "DD-r²SCAN": [5.444, 5.444, 5.444], "r²SCAN": [5.452, 5.452, 5.452]}, "volume_per_atom_Å3": {"HSE06": 20.4, "DD-r²SCAN": 20.17, "r²SCAN": 20.26}, "bulk_modulus_GPa": {"HSE06": 88, "DD-r²SCAN": 91, "r²SCAN": 88}, "elastic_constants_in_HSE06_GPa": {"C11": 142, "C12": 61, "C44": 72}, "band_gap_eV": {"HSE06": 2.27, "DD-r²SCAN": 2.35, "r²SCAN": 1.85}, "gap_under_pressure_meV_per_GPa": {"HSE06": -19.7, "DD-r²SCAN": -18.0, "r²SCAN": -19.1, "G₀W₀": -13.3}, "dipole_to_add_per_unit_charge_for_the_conduction_band_in_HSE06_eV": [-1.7, -1.7, -1.7, 0.0, 0.0, 0.0]}, "states": [{"charge": 0, "net_spin_μB": 0, "structure_in_HSE06": {"point_group_within_0.04_Å": "3m", "in_words": "One Mg has 1 O at 2.12 Å and 3 P at 2.52 to 2.53 Å, and lies 0.45 Å from a site of Ga, which in the perfect crystal has 4 neighbours at a mean 2.37 Å. One O has 1 Mg at 2.12 Å and 3 Ga at 2.13 to 2.14 Å, and lies 0.20 Å from a site of P, which in the perfect crystal has 4 neighbours at a mean 2.37 Å.", "nearest_atoms_Å": ["Mg -0.61 0.61 -0.61", "O 0.61 -0.61 0.61", "Ga -0.73 -1.79 1.79", "Ga 1.79 0.73 1.79", "Ga 1.79 -1.79 -0.73", "P -2.21 -0.51 -2.21", "P 0.51 2.21 -2.21", "P -2.21 2.21 0.51"]}, "Bader_charges_and_volumes_in_HSE06": "Mg +1.63 e and 6.6 Å³; O -1.41 e and 17.2 Å³; the perfect host's Ga +0.97 e and 14.6 Å³; the perfect host's P -0.97 e and 26.2 Å³", "elastic_dipole_eV": {"HSE06": [-7.4, -7.4, -7.4, -0.6, 0.6, -0.6], "DD-r²SCAN": [-7.4, -7.4, -7.4, -0.6, 0.6, -0.6], "r²SCAN": [-7.0, -7.0, -7.0, -0.6, 0.6, -0.6]}, "relaxation_volume_Å3": {"HSE06": -13.5, "DD-r²SCAN": -13.0, "r²SCAN": -12.8}, "slopes_of_the_formation_energy": {"meV_per_%_of_biaxial_strain": {"(0 0 1), (0 1 0), (1 0 0)": {"HSE06": 85, "DD-r²SCAN": 84, "r²SCAN": 80}}, "meV_per_%_of_strain_under_uniaxial_stress": {"[1 1 0], [1 0 -1], [0 1 1]": {"HSE06": 48, "DD-r²SCAN": 48, "r²SCAN": 45}, "[1 -1 0], [0 1 -1], [1 0 1]": {"HSE06": 35, "DD-r²SCAN": 35, "r²SCAN": 34}}}}, {"charge": -1, "net_spin_μB": 1, "structure_in_HSE06": {"point_group_within_0.04_Å": "m", "in_words": "One Mg has 1 O at 2.00 Å and 3 P at 2.54 to 2.55 Å, and lies 0.53 Å from a site of Ga, which in the perfect crystal has 4 neighbours at a mean 2.37 Å. One O has 2 Ga at 1.92 Å and 1 Mg at 2.00 Å, and lies 0.62 Å from a site of P, which in the perfect crystal has 4 neighbours at a mean 2.37 Å. The largest moments, in μB, are 0.38 on Ga.", "nearest_atoms_Å": ["Mg -0.79 -0.44 0.44", "O 0.79 0.44 -0.44", "Ga 1.63 1.81 0.61", "Ga 1.63 -0.61 -1.81", "P 0.26 -2.07 2.07", "P -2.46 -2.03 -0.66", "P -2.46 0.66 2.03", "Ga -1.18 1.98 -1.98"]}, "Bader_charges_and_volumes_in_HSE06": "Mg +1.64 e and 6.5 Å³; O -1.44 e and 16.8 Å³", "elastic_dipole_eV": {"HSE06": [-1.7, -5.5, -5.5, -2.7, 3.6, -3.6], "DD-r²SCAN": [-1.5, -5.5, -5.5, -2.8, 3.8, -3.8], "r²SCAN": [-1.6, -5.4, -5.4, -2.6, 3.6, -3.6]}, "relaxation_volume_Å3": {"HSE06": -7.8, "DD-r²SCAN": -7.4, "r²SCAN": -7.6}, "relaxation_volume_with_the_Fermi_level_at_the_conduction_band_Å3": {"HSE06": -4.6, "DD-r²SCAN": -4.5, "r²SCAN": -4.5}, "slopes_of_the_formation_energy": {"meV_per_%_of_biaxial_strain": {"(0 0 1), (0 1 0)": {"HSE06": 25, "DD-r²SCAN": 23, "r²SCAN": 24}, "(1 0 0)": {"HSE06": 96, "DD-r²SCAN": 98, "r²SCAN": 95}}, "meV_per_%_of_strain_under_uniaxial_stress": {"[1 1 0], [1 0 -1]": {"HSE06": 49, "DD-r²SCAN": 50, "r²SCAN": 48}, "[1 -1 0], [1 0 1]": {"HSE06": -25, "DD-r²SCAN": -28, "r²SCAN": -25}, "[0 1 1]": {"HSE06": 75, "DD-r²SCAN": 76, "r²SCAN": 73}, "[0 1 -1]": {"HSE06": 19, "DD-r²SCAN": 20, "r²SCAN": 20}}}}, {"charge": -2, "net_spin_μB": 0, "structure_in_HSE06": {"point_group_within_0.04_Å": "m", "in_words": "One Mg has 1 O at 2.00 Å, 3 P at 2.59 to 2.64 Å and 1 Ga at 2.90 Å, and lies 0.71 Å from a site of Ga, which in the perfect crystal has 4 neighbours at a mean 2.37 Å. One O has 2 Ga at 1.89 Å and 1 Mg at 2.00 Å, and lies 0.95 Å from a site of P, which in the perfect crystal has 4 neighbours at a mean 2.37 Å. The host's other largest moves are Ga by 0.38 Å.", "nearest_atoms_Å": ["Mg -0.30 -0.91 0.30", "O 0.30 0.91 -0.30", "Ga -0.64 1.55 -1.81", "Ga 1.81 1.55 0.64", "P -2.01 -2.60 -0.65", "P 0.65 -2.60 2.01", "P -2.02 0.08 2.02", "Ga 1.74 -1.26 -1.74"]}, "Bader_charges_and_volumes_in_HSE06": "Mg +1.63 e and 6.4 Å³; O -1.44 e and 15.6 Å³", "elastic_dipole_eV": {"HSE06": [-7.1, -0.4, -7.1, 4.9, -1.8, -4.9], "DD-r²SCAN": [-7.2, -0.3, -7.2, 5.1, -1.9, -5.1], "r²SCAN": [-7.1, -0.4, -7.1, 4.9, -1.8, -4.9]}, "relaxation_volume_Å3": {"HSE06": -8.9, "DD-r²SCAN": -8.6, "r²SCAN": -8.9}, "relaxation_volume_with_the_Fermi_level_at_the_conduction_band_Å3": {"HSE06": -2.6, "DD-r²SCAN": -2.9, "r²SCAN": -2.7}, "slopes_of_the_formation_energy": {"meV_per_%_of_biaxial_strain": {"(0 0 1), (1 0 0)": {"HSE06": 14, "DD-r²SCAN": 13, "r²SCAN": 14}, "(0 1 0)": {"HSE06": 139, "DD-r²SCAN": 142, "r²SCAN": 138}}, "meV_per_%_of_strain_under_uniaxial_stress": {"[1 1 0], [0 1 -1]": {"HSE06": 57, "DD-r²SCAN": 58, "r²SCAN": 57}, "[1 -1 0], [0 1 1]": {"HSE06": -43, "DD-r²SCAN": -45, "r²SCAN": -43}, "[1 0 -1]": {"HSE06": 49, "DD-r²SCAN": 50, "r²SCAN": 50}, "[1 0 1]": {"HSE06": 87, "DD-r²SCAN": 89, "r²SCAN": 86}}}}], "levels": [{"transition": "(0/-1)", "above_the_valence_band_eV": {"HSE06": 1.65, "DD-r²SCAN": 1.62, "r²SCAN": 1.34}, "growth_of_its_distance_from_the_valence_band_meV_per_GPa": {"HSE06": 36, "DD-r²SCAN": 35, "r²SCAN": 32}, "growth_of_its_distance_from_the_conduction_band_meV_per_GPa": {"HSE06": -55, "DD-r²SCAN": -53, "r²SCAN": -52}}, {"transition": "(-1/-2)", "above_the_valence_band_eV": {"HSE06": 1.84, "DD-r²SCAN": 1.88, "r²SCAN": 1.55}, "growth_of_its_distance_from_the_valence_band_meV_per_GPa": {"HSE06": -7, "DD-r²SCAN": -8, "r²SCAN": -8}, "growth_of_its_distance_from_the_conduction_band_meV_per_GPa": {"HSE06": -13, "DD-r²SCAN": -10, "r²SCAN": -11}}], "agreement_of_the_methods": "Each of the defect's volumes and slopes has 3 methods. Of the 24 that aren't close to zero, they agree on every sign, and their range is a median 5% of the largest size. They agree on the order of the charges' volumes.", "series_in_HSE06": {"hydrostatic_pressure": {"volume_change_%": [-1.5, 0.0, 1.5], "pressure_GPa": [1.36, 0.0, -1.27], "band_gap_eV": [2.246, 2.271, 2.295], "charge_0": {"change_in_formation_energy_meV": [-115, 0, 107], "mean_distance_from_Mg_to_its_1_nearest_O_Å": [2.101, 2.116, 2.129], "mean_distance_from_O_to_its_1_nearest_Mg_Å": [2.101, 2.116, 2.129]}, "charge_-1": {"change_in_formation_energy_meV": [-69, 0, 59], "mean_distance_from_Mg_to_its_1_nearest_O_Å": [1.995, 2.005, 2.015], "mean_distance_from_O_to_its_2_nearest_Ga_Å": [1.917, 1.923, 1.928]}, "charge_-2": {"change_in_formation_energy_meV": [-78, 0, 66], "mean_distance_from_Mg_to_its_1_nearest_O_Å": [1.992, 2.002, 2.011], "mean_distance_from_O_to_its_2_nearest_Ga_Å": [1.881, 1.887, 1.894]}, "(0/-1)_above_the_valence_band_eV": [1.695, 1.649, 1.6], "(-1/-2)_above_the_valence_band_eV": [1.834, 1.844, 1.851]}, "biaxial_strain_on_(0 0 1)_unless_another_is_named": {"strain_%": [-2.0, -1.0, 0.0, 1.0, 2.0], "stress_GPa": [-3.21, -1.55, 0.0, 1.46, 2.82], "volume_change_per_unit_strain": 1.14, "band_gap_eV": [2.047, 2.16, 2.271, 2.114, 1.96], "rise_of_the_valence_top_beyond_its_mean_slope_meV": [82, 39, 0, 71, 138], "what_spin–orbit_coupling_would_add_to_that_rise_meV": [-1, -1, 0, -19, -24], "charge_0": {"change_in_formation_energy_meV": [-199, -92, 0, 78, 141], "mean_distance_from_Mg_to_its_1_nearest_O_Å": [2.094, 2.105, 2.116, 2.126, 2.135], "mean_distance_from_O_to_its_1_nearest_Mg_Å": [2.094, 2.105, 2.116, 2.126, 2.135]}, "charge_-1": {"plane": ["(1 0 0)", "(1 0 0)", null, "(0 0 1)", "(0 0 1)"], "change_in_formation_energy_meV": [-324, -147, 0, -54, -119], "mean_distance_from_Mg_to_its_1_nearest_O_Å": [2.001, 2.003, 2.005, 2.015, 2.026], "mean_distance_from_O_to_its_2_nearest_Ga_Å": [1.905, 1.914, 1.923, 1.925, 1.927]}, "charge_-2": {"plane": ["(0 1 0)", "(0 1 0)", null, "(0 0 1)", "(0 0 1)"], "change_in_formation_energy_meV": [-489, -228, 0, -136, -280], "mean_distance_from_Mg_to_its_1_nearest_O_Å": [2.003, 2.003, 2.002, 2.013, 2.025], "mean_distance_from_O_to_its_2_nearest_Ga_Å": [1.869, 1.878, 1.887, 1.89, 1.893]}, "(0/-1)_above_the_valence_band_eV": [1.524, 1.593, 1.649, 1.517, 1.389], "(-1/-2)_above_the_valence_band_eV": [1.679, 1.763, 1.844, 1.762, 1.683]}, "uniaxial_stress_along_[1 1 0]_unless_another_is_named": {"strain_%": [-1.0, 0.0, 1.0], "stress_GPa": [-1.5, 0.0, 1.44], "volume_change_per_unit_strain": 0.56, "band_gap_eV": [2.176, 2.271, 2.184], "rise_of_the_valence_top_beyond_its_mean_slope_meV": [60, 0, 34], "what_spin–orbit_coupling_would_add_to_that_rise_meV": [-17, 0, -6], "charge_0": {"direction": ["[1 1 0]", null, "[1 -1 0]"], "change_in_formation_energy_meV": [-52, 0, 32], "mean_distance_from_Mg_to_its_1_nearest_O_Å": [2.115, 2.116, 2.126], "mean_distance_from_O_to_its_1_nearest_Mg_Å": [2.115, 2.116, 2.126]}, "charge_-1": {"direction": ["[0 1 1]", null, "[1 -1 0]"], "change_in_formation_energy_meV": [-138, 0, -65], "mean_distance_from_Mg_to_its_1_nearest_O_Å": [2.002, 2.005, 2.005], "mean_distance_from_O_to_its_2_nearest_Ga_Å": [1.915, 1.923, 1.922]}, "charge_-2": {"direction": ["[1 0 1]", null, "[1 -1 0]"], "change_in_formation_energy_meV": [-213, 0, -116], "mean_distance_from_Mg_to_its_1_nearest_O_Å": [1.999, 2.002, 2.004], "mean_distance_from_O_to_its_2_nearest_Ga_Å": [1.881, 1.887, 1.889]}, "(0/-1)_above_the_valence_band_eV": [1.562, 1.649, 1.552], "(-1/-2)_above_the_valence_band_eV": [1.77, 1.844, 1.792]}}, "run_times": ["HSE06 relaxation and search for lower states of the perfect supercell, in the DFT code (256 atoms): 81 s on one H100.", "HSE06 relaxation and search for lower states, in the DFT code, 3 runs (256 atoms): 92 to 95 s each on one H100.", "HSE06 relaxations and searches for lower states under strain of the perfect supercell, in the DFT code, 7 runs (256 atoms): 134 to 281 s each on one H200.", "HSE06 relaxations and searches for lower states under strain of the perfect supercell, in the DFT code (256 atoms): 145 s on one H100.", "HSE06 relaxations and searches for lower states under strain, in the DFT code, 3 runs (256 atoms): 660 to 777 s each on one H100.", "DD-r²SCAN relaxation and search for lower states of the perfect supercell, in the DFT code (256 atoms): 99 s on one H200.", "DD-r²SCAN relaxation and search for lower states, in the DFT code, 3 runs (256 atoms): 115 to 153 s each on one H100.", "r²SCAN relaxation and search for lower states of the perfect supercell, in the DFT code (256 atoms): 223 s on 32 vCPUs (AMD EPYC).", "r²SCAN relaxation and search for lower states, in the DFT code, 3 runs (256 atoms): 298 to 414 s each on 32 vCPUs (AMD EPYC, AMD EPYC 9755, Intel Xeon)."]}